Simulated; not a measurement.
{"reaction": "Ir(acac)(CO)2 + Cl → Ir(CH3C(O)CHC(CH2)O)(CO)2 + HCl", "what": "Abstraction in the gas: Cl takes H from C.", "abbreviations": {"acac": "acetylacetonate, C5H7O2"}, "about": "One reaction of two uncharged molecules in the gas. The first is a precursor for atomic layer or chemical vapour deposition, a fragment of one or the product of its earlier exchanges, and the other a co-reactant, etchant, by-product or radical that it may meet. Such reactions run where doses overlap, and are only analogues of those on a surface. The reaction was listed by rule, so the same pair may react faster in another way, and its molecules may never have been made. Each is taken as a monomer, though some, such as BH3 and many of Al's, dimerise. Formulas show which atoms are joined, and no multiple bonds.", "method": {"program": "PySCF 2.15.1, in Gaussian basis sets with density fitting. Elements beyond Kr have scalar-relativistic core potentials, and lighter ones no relativity.", "search": "The learned potential OrbMol-v2 searched each molecule's shapes, conformers and spins. It sought the path from random guesses with the bonds half made, and by drawing the free molecules together, and followed each saddle down on both sides. Isomers of one complex are taken to interconvert freely.", "structures": "The lowest few forms of each molecule and the lowest path's saddles were relaxed in ωB97X-D3(BJ), in def2-TZVP with def2-SVP on C and H. So were that path's intermediates, and the reactants' complex and the deepest one where the potential binds them by over 34 kJ/mol, in one whole spin. That functional also gave the harmonic vibrations (by finite differences), the dipoles, the Mayer bond orders and the Hirshfeld charges, whose free atoms are spherical, spin-restricted Hartree–Fock ones.", "energies": "Single points on those structures in def2-TZVPD, with no counterpoise correction. ωB97M-V is the main method, and each molecule has the spin that is lowest in it. Open shells are unrestricted, and so is a singlet saddle, pair's complex or molecule with a partly filled d shell, where ωB97X-D3(BJ) finds that lower. Those states were tested for stability only in that functional, from which the others start. The d⁰ molecules of Cr, Ru and Os were tested too, unless a doubt says otherwise, but are taken as open shells only where all four functionals prefer that by 8 kJ/mol or more, since exact exchange favours it. Other singlet molecules are restricted and untested. r²SCAN has no exact exchange, and usually puts barriers too low. Spin–orbit coupling is left out, but for the levels of free O, OH and halogen atoms, which are from separate first-order PBE0 runs in our DFT code.", "thermal_terms": "Ideal gases at 1 bar, of rigid rotors with unscaled harmonic vibrations, each in one conformer. The entropy of modes under about 100 cm⁻¹ is damped by Grimme's formula. All the methods share these terms.", "rates": "Transition-state theory from the free reactants over each saddle, with Eckart's tunnelling. That is in series with their meeting, as hard spheres 5 Å across, and with the products' parting, by detailed balance with such a meeting (or for a single product, with its falling apart at kT/h). They're forward rates, in the limit of high pressure, with any complex in a steady state. An error of 10 kJ/mol changes one eightfold at 300 °C. The shared entropies' error can be tenfold too, and isn't in the spread."}, "known_errors": ["Against measurements on small molecules, ωB97M-V missed three of our five marks. Its reaction enthalpies are off by 7 kJ/mol on average (8%) in 27 cases with no transition metal, which passed, and by 20 (24%) in 14 with one, which missed. Its 16 rates of abstraction are off threefold on average, which passed. Its 12 other rates are off twentyfold, and their changes between like cases by 106%, which missed. The worst are its only two of transition metals: Ti(NMe2)4 with NH3 is ten million times too slow, for no known reason, and Fe(CO)4 with H2, which changes spin, 20,000 times too fast. Its 20 activation energies are off by 7 kJ/mol (42%), which missed. In that order CCSD(T), which lacks that Ti case, is off by 6%, 16%, elevenfold, eightfold and 21%. Four more cases have no calculated rate. Nearly all the rates are of silanes and germanes, and none is of Mo, W, Ru, Rh or Ir, nor of an exchange between centres, a silylation, an addition to an oxo or a transfer of O.", "In 47 random cases with a rate, most of them small, a separate search from other random starts gave one over ten times higher in 1 (2%), by 300,000 times, and over ten times lower in 2.", "DFT refines only the potential's lowest saddle for a stage, unless that fails. "], "molecules": {"Ir(acac)(CO)2": {"spin": "singlet", "reacting_bonds": ["C–H 1.10 Å, order 0.95"], "charges_e": ["Ir +0.09", "C -0.11"], "dipole_D": 4.24, "symmetry_number": 2}, "Cl": {"spin": "doublet", "dipole_D": 0.0, "symmetry_number": 1}, "Ir(CH3C(O)CHC(CH2)O)(CO)2": {"spin": "doublet", "charges_e": ["Ir +0.09"], "dipole_D": 4.62, "symmetry_number": 1}, "HCl": {"spin": "singlet", "reacting_bonds": ["Cl–H 1.28 Å, order 0.99"], "charges_e": ["Cl -0.13"], "dipole_D": 1.26, "symmetry_number": 1}}, "reaction_enthalpy_at_298_K_kJ_mol": {"ωB97M-V": -36.2, "PW6B95-D3(BJ)": -42.2, "PBE0-D3(BJ)": -44.2, "r²SCAN-D4": -57.5, "range": "21.3 kJ/mol, 47% of their mean size", "signs": "agree"}, "of_which_zero_point_kJ_mol": -16.8, "reaction_entropy_at_298_K_J_mol_K": 23.9, "ωB97M-V_reaction_free_energy_at_1_bar_kJ_mol": {"100 °C": -45.4, "200 °C": -48.3, "300 °C": -51.3, "400 °C": -54.4}, "paths": [{"whole_spin": "doublet", "tries": 244, "path": "The lowest found. A lower one may exist.", "stages": [{"saddle_between": "the reactants' complex and the products' complex, by descents on the potential, whose saddle is like this one", "imaginary_mode_cm-1": "1136i", "enthalpy_over_the_free_reactants_at_298_K_kJ_mol": {"ωB97M-V": -6.0, "PW6B95-D3(BJ)": -21.9, "PBE0-D3(BJ)": -31.2, "r²SCAN-D4": -47.2, "range": "41.2 kJ/mol, 155% of their mean size", "signs": "agree"}, "of_which_zero_point_kJ_mol": -18.4, "entropy_at_298_K_J_mol_K": -110.4, "parting": ["C–H 1.32 Å, order 0.49"], "forming": ["Cl–H 1.51 Å, order 0.54"], "other_bonds_between_the_two": ["C–Cl 2.83 Å, order 0.13"], "charge_on_the_first_reactants_atoms_e": 0.18, "spin_on_them": 0.57, "structure_Å": "Ir 0.00 0.00 0.00; C -0.47 -4.09 -1.31; H -0.66 -3.83 -2.36; H -0.96 -5.00 -0.95; H 0.78 -4.49 -1.39; C -0.40 -2.94 -0.38; O -0.19 -1.80 -0.93; C -0.54 -3.18 0.99; H -0.71 -4.22 1.30; C -0.47 -2.20 1.99; C -0.61 -2.59 3.44; H -1.45 -2.01 3.88; H 0.30 -2.30 3.98; H -0.80 -3.66 3.57; O -0.28 -0.96 1.79; C 0.17 1.62 0.87; O 0.27 2.62 1.43; C 0.25 0.84 -1.63; O 0.41 1.35 -2.64; Cl 2.19 -5.03 -1.46"}], "lowest_complexes_found": [{"what": "the reactants' complex", "enthalpy_over_the_free_reactants_at_298_K_kJ_mol": {"ωB97M-V": -163.4, "PW6B95-D3(BJ)": -155.0, "PBE0-D3(BJ)": -160.0, "r²SCAN-D4": -170.8, "range": "15.8 kJ/mol, 10% of their mean size", "signs": "agree"}, "entropy_at_298_K_J_mol_K": -118.0, "parting": ["C–H 1.10 Å, order 0.95"], "forming": ["Cl–H 4.46 Å, order 0.00"], "other_bonds_between_the_two": ["Ir–Cl 2.44 Å, order 0.74"], "charge_on_the_first_reactants_atoms_e": 0.35, "spin_on_them": 0.75}]}], "rates": {"°C": [100, 200, 300, 400], "log10_rate_constant_cm3_per_molecule_and_s": {"ωB97M-V": [-11.4, -11.4, -11.4, -11.4], "PW6B95-D3(BJ)": [-9.6, -9.8, -10.1, -10.2], "PBE0-D3(BJ)": [-9.4, -9.4, -9.5, -9.7], "r²SCAN-D4": [-9.4, -9.4, -9.3, -9.3], "range": [2.0, 2.0, 2.1, 2.1]}, "ωB97M-V_log10_chance_per_collision": [-2.0, -2.1, -2.1, -2.1], "ωB97M-V_limited_at_300_°C_by": "a saddle", "ωB97M-V_tunnelling_factor_at_the_highest_saddle": [1.0, 1.0, 1.0, 1.0]}, "doubts": ["Some of these results are doubtful; see the notes after them."], "notes_on_the_results": {"doubts": ["At 100 °C and 1 bar a complex's free energy in ωB97M-V is 74 kJ/mol under both the free reactants' and the products'. So once collisions have cooled it the pair can be held there, and the products may come far more slowly than this rate, which counts only free reactants."]}, "run_times": ["search over shapes, conformers and spins, with the learned potential OrbMol-v2, 3 runs (2 to 19 atoms): 10 to 111 s each on 4 vCPUs (AMD EPYC).", "ωB97X-D3(BJ) relaxations and vibrations, and single points in four functionals, in PySCF (19 atoms): 1,615 s on 16 vCPUs (AMD EPYC).", "ωB97X-D3(BJ) relaxations and vibrations, and single points in four functionals, in PySCF, 2 runs (1 to 2 atoms): 4 to 8 s each on 4 vCPUs (AMD EPYC).", "ωB97X-D3(BJ) relaxations and vibrations, and single points in four functionals, in PySCF (18 atoms): 3,833 s on 8 vCPUs (AMD EPYC).", "search for a reaction's path, with the learned potential OrbMol-v2, 2 runs (20 atoms): 453 to 555 s each on 16 vCPUs (AMD EPYC, Intel Xeon).", "ωB97X-D3(BJ) saddle search and vibrations, and single points in four functionals, in PySCF (20 atoms): 3,026 s on 16 vCPUs (AMD EPYC).", "ωB97X-D3(BJ) relaxation of a complex, its vibrations, and single points in four functionals, in PySCF (20 atoms): 4,943 s on 16 vCPUs (AMD EPYC)."]}